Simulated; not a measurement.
{"property": "segregation of a dopant, solute or vacancy to a planar fault", "host": "Ge", "host_structure": "diamond-cubic", "fault": "extrinsic stacking fault on (1 1 1)", "guest": "interstitial Li, at a charge of +1", "series": ["Interstitials at the extrinsic stacking fault on (1 1 1) in diamond-cubic Ge"], "definition": "A segregation energy is that of the cell with the guest at a site, less that with it at the reference, 9.5 Å from the fault's middle. A negative one means that the fault binds the guest. The cell has a uniform background of opposite charge, and no free carriers. The record is for this charge alone, which needn't be the stable one.", "method": "r²SCAN in VASP 6.6.1, with plane waves and PAW, in a fixed periodic cell of 168 sites, in which the faults lie 23 Å apart and the guest 13.9 Å from its images. The learned potential PET-MAD, which knows no charge, relaxed 16 starts, in the empty spheres and bonds near the fault and far from it. r²SCAN relaxed every atom from 12 starts, among them the potential's lowest forms, shaken and without symmetry. It took the PAW files Ge and Li_sv, and our own optimiser moved the atoms. Any Bader charges are critic2's, on VASP's grid, and any moments are within the PAW spheres. The plane waves had a cutoff of 520 eV, with Gaussian smearing of 0.01 eV, and energies are taken to zero width. The k-mesh was 2×2×1, shifted off Γ. Each final structure was run with and without spin, unless it had closed shells and a gap of over 0.4 eV, and the lower state kept. HSE06 and PBEsol repeated the main sites as single points on r²SCAN's structures, at 520 and 520 eV. The structures were scaled by 1.004 for PBEsol, which brings the pure host to that functional's own volume. HSE06 began from r²SCAN's spin, at the one k-point (¼, ¼, ¼) and with a coarser grid for the orbitals, and its energies add r²SCAN's change from those to its own mesh and grid. There is no spin–orbit coupling, and no vibration or temperature. Neighbours are listed out to 3.00 Å, or to 1.22 times the nearest one's distance if that is more. The clean fault's and the perfect crystal's values are from smaller cells, with their own meshes and cutoffs. VASP's warning BRMIX is harmless where it comes from starting a charged cell with neutral atoms' densities.", "known_errors": "No segregation energy has been checked against a measurement. Wider or longer cells moved ten guests' energies by 0.003 eV (3%) on average, and at most by 0.019. A search with about three times the starts, and harder shakes, changed one of 32 cases drawn at random by over 0.01 eV: an interstitial H, by 0.08. None of those guests had a lone pair. Any checks and tests that are quoted were made in another program, our DFT code, on like cells. On 33 cases in semiconductors, the two programs' segregation energies differed on average by 0.005 eV (2%) in r²SCAN and 0.004 (2%) in HSE06, and at most by 0.04 of 1.5 eV.", "segregation_energy_on_the_lowest_site_found_in_or_beside_the_fault_eV": {"r2SCAN": -0.094, "HSE06": -0.084, "PBEsol": -0.101}, "agreement": "The methods agree on the sign. They span 0.017, or 18% of their mean size.", "sites": [{"height_ang": -0.4, "segregation_energy_eV": {"r2SCAN": -0.038, "HSE06": -0.038, "PBEsol": -0.04}, "r2SCAN": {"neighbours_ang": "1 Ge at 2.539, 3 Ge at 2.546, 3 Ge at 2.859, 3 Ge at 2.871", "bader_charge_e": 0.9, "gap_on_a_mesh_that_misses_the_band_edges_eV": 0.87}}, {"height_ang": -1.68, "segregation_energy_eV": {"r2SCAN": 0.452}, "r2SCAN": {"neighbours_ang": "3 Ge at 2.451, 3 Ge at 2.466", "bader_charge_e": 0.8, "gap_on_a_mesh_that_misses_the_band_edges_eV": 0.86}}, {"height_ang": -3.28, "segregation_energy_eV": {"r2SCAN": -0.094, "HSE06": -0.084, "PBEsol": -0.101}, "r2SCAN": {"neighbours_ang": "3 Ge at 2.684, 3 Ge at 2.691, 3 Ge at 3.111, 3 Ge at 3.125", "bader_charge_e": 0.9, "gap_on_a_mesh_that_misses_the_band_edges_eV": 0.86}}, {"height_ang": -6.18, "segregation_energy_eV": {"r2SCAN": -0.021}, "r2SCAN": {"neighbours_ang": "2 Ge at 2.537, 2 Ge at 2.551, 1 Ge at 2.848, 2 Ge at 2.864, 2 Ge at 2.870, 1 Ge at 2.885", "bader_charge_e": 0.9, "gap_on_a_mesh_that_misses_the_band_edges_eV": 0.85}}, {"height_ang": -9.47, "role": "the reference", "stands_at_eV": 0.0, "r2SCAN": {"neighbours_ang": "1 Ge at 2.533, 3 Ge at 2.548, 3 Ge at 2.856, 3 Ge at 2.876", "bader_charge_e": 0.9, "gap_on_a_mesh_that_misses_the_band_edges_eV": 0.83}}, {"height_ang": 10.27, "segregation_energy_eV": {"r2SCAN": 0.001}, "r2SCAN": {"neighbours_ang": "4 Ge at 2.544, 3 Ge at 2.863, 3 Ge at 2.869", "bader_charge_e": 0.9, "gap_on_a_mesh_that_misses_the_band_edges_eV": 0.84}}], "clean_fault_r2SCAN": {"energy_mJ_per_m2": 71.8, "expansion_along_the_normal_ang": 0.043, "volume_for_each_site_ang3": 22.95}, "perfect_crystal_r2SCAN": {"space_group": "Fd-3m (227)", "unstrained_cell_to_which_the_indices_refer": {"a_ang": 5.68, "b_ang": 5.68, "c_ang": 5.68, "alpha": 90.0, "beta": 90.0, "gamma": 90.0}, "bulk_modulus_at_fixed_shape_and_sites_GPa": 73, "unstrained_gap_on_its_own_denser_mesh_eV": 0.37}, "structures_r2SCAN": {"about": "The atoms are those nearest the guest, in Å from it, with z along the fault's normal.", "cell_ang": [[12.049, -6.957, 0.0], [0.0, 13.913, 0.0], [0.0, 0.0, 22.998]], "at_a_height_of_-3.28_ang": ["Li 0.000 0.000 0.000", "Ge 0.001 -2.371 1.254", "Ge 2.055 1.187 1.254", "Ge -2.054 1.188 1.254", "Ge 0.001 -2.370 -1.273", "Ge -2.053 1.187 -1.273", "Ge 2.053 1.187 -1.273", "Ge -2.018 -1.164 2.062", "Ge 2.018 -1.164 2.063", "Ge 0.000 2.331 2.062", "Ge -2.018 -1.164 -2.082", "Ge 2.018 -1.165 -2.082", "Ge -0.001 2.331 -2.082"], "at_the_reference": ["Li 0.000 0.000 0.000", "Ge 0.000 -0.001 -2.533", "Ge 0.000 2.396 0.865", "Ge -2.075 -1.199 0.865", "Ge 2.075 -1.199 0.865", "Ge -2.025 -1.170 -1.638", "Ge 0.001 2.339 -1.638", "Ge 2.027 -1.170 -1.638", "Ge -2.024 1.169 1.675", "Ge 2.026 1.169 1.675", "Ge 0.001 -2.338 1.675"]}, "run_times": ["r²SCAN relaxation of the perfect crystal, in VASP (2 atoms): 169 s on 16 vCPUs (AMD EPYC).", "r²SCAN relaxation of a fault, with single points of it and of the perfect crystal, in VASP (14 atoms): 325 s on 32 vCPUs (AMD EPYC).", "a search of a guest's sites and forms on the learned potential PET-MAD (168 atoms): 111 s on 16 vCPUs (AMD EPYC).", "r²SCAN runs of the wide cell without a guest, in VASP, 2 runs (168 atoms): 869 to 1,621 s each on 32 vCPUs (AMD EPYC).", "r²SCAN relaxation and single point of a guest at one site, in VASP, 12 runs (169 atoms): 2,962 to 11,832 s each on 32 vCPUs (AMD EPYC, Intel Xeon).", "HSE06 single points on r²SCAN's structures, in VASP, 3 runs (169 atoms): 2,311 to 3,242 s each on 32 vCPUs (AMD EPYC, Intel Xeon).", "PBEsol search for the perfect crystal's volume, in VASP (2 atoms): 15 s on 16 vCPUs (AMD EPYC).", "PBEsol single points on r²SCAN's structures, in VASP, 3 runs (169 atoms): 355 to 431 s each on 32 vCPUs (AMD EPYC)."]}